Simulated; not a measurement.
{"subject": "Segregation of B to the (21-31) twin boundary of Ru (hcp)", "series": ["Guests at the (21-31) twin boundary of Ru (hcp), in which the guest changes", "B at the grain boundaries of Ru (hcp), in which the boundary changes", "B at the (21-31) twin boundary of hcp metals, in which the host changes"], "method": "Plane-wave PAW r²SCAN, at a cutoff of 450 eV, with no spin–orbit coupling, zero-point energy or entropy. The periodic cell has 168 sites and one guest for every 0.93 nm² of the boundary, 8.9 Å from its images. Its size is fixed, and its second boundary, whose atoms are held, is 12.4 Å away. The learned potential PET-MAD proposed forms at the boundary from 80 starts. r²SCAN relaxed 6 of those forms, mostly the likeliest to be lowest. The perfect crystal, in a cell of 96 sites, was searched likewise. The starts had the guest both on sites and in holes, and an atom that it replaces goes to the perfect crystal. A guest beside a vacancy wasn't tried, and a large one may lie lower there. Relaxations ran to 0.015 eV/Å, looser than the program's default, on 4 k-points with a Gaussian smearing of 0.25 eV. Each energy is a single point on 25 k-points, at a smearing of 0.15 eV, with a search for lower electronic states, extrapolated to no smearing. In those the program solves a few k-points and interpolates to the rest, which isn't its default, and the search's trials take a coarser mesh. The other cells' meshes are about as dense. The other methods are such single points on r²SCAN's lowest structures, scaled to their own volume of Ru: PBEsol (360 eV, lengths × 0.9954) and RPBE (360 eV, lengths × 1.0116). Neighbours are an element's atoms up to 1.25 times as far as its nearest. A segregation energy is a form's energy less that of the guest's lowest form in the perfect crystal, so a negative one means that the boundary binds it. Whether the guest would dissolve or precipitate isn't tested.", "known_errors": "In our tests on 14 cases in metals, twice the area moved the lowest segregation energy by 0.04 eV on average (6% of the mean size, and at most 0.20 eV), and the change in the work of separation by 0.05 eV on average (5% of the mean size, and at most 0.39 eV). Harder searches on other potentials found a form over 0.05 eV lower, in the bulk or at the boundary, in none of 40 random cases, and on the faces in 1 of 40.", "lab_check": "This sort missed its lab check, of segregation energies in metals. Differences between guests' enthalpies in one metal were off by 0.43 eV, or 139% of their measured size. The median of three of our higher-energy boundaries stood for a polycrystal. Ours is the lowest site's energy at 0 K, while a measurement is made hot, and averages over many sites.", "clean_boundary": {"method": "r²SCAN", "crystal": "hcp", "disorientation_deg": 31.92, "energy_J_m2": 1.965, "excess_volume_A": 0.3, "work_of_separation_J_m2": 5.08, "roomiest_hole_radius_A": 2.09, "roomiest_hole_radius_in_the_bulk_A": 1.89, "repeat_in_coincidence_cells": 1, "found_by": "A search of 1,665 trials on interatomic potentials, ranked by the learned PET-MAD, varied the grains' slide, the boundary's number of atoms and its repeat, at the crystal's composition. r²SCAN relaxed the lowest candidates, and this is the lowest of those that ended soundly, or the simplest that ties with it."}, "in_the_perfect_crystal": [{"form": "interstitial", "r²SCAN": {"nearest_site_of_the_clean_cell_A": 1.89, "guest_to_neighbours_A": {"Ru": [2.02, 2.02, 2.02, 2.02, 2.02, 2.02]}, "guest_Voronoi_volume_A3": 8.2, "largest_move_of_the_host_A": 0.13, "guest_Bader_charge_e": -0.12}}, {"form": "in place of Ru", "r²SCAN": {"site_without_the_guest": {"neighbours": "12 Ru at a mean 2.67 Å", "Voronoi_volume_A3": 13.5}, "guest_off_that_site_A": 0.63, "guest_to_neighbours_A": {"Ru": [2.19, 2.19, 2.45, 2.46, 2.48, 2.48]}, "guest_Voronoi_volume_A3": 12.8, "largest_move_of_the_host_A": 0.06, "guest_Bader_charge_e": -0.16, "above_the_lowest_eV": 1.07}}], "at_the_boundary": [{"form": "interstitial, 0.2 Å from the plane", "such_places_per_nm2": 3.21, "r²SCAN": {"nearest_site_of_the_clean_cell_A": 2.02, "guest_to_neighbours_A": {"Ru": [2.12, 2.16, 2.17, 2.21, 2.3, 2.31, 2.34]}, "guest_Voronoi_volume_A3": 10.3, "largest_move_of_the_host_A": 0.15, "guest_Bader_charge_e": -0.16, "segregation_energy_eV": -2.27}}, {"form": "interstitial, 0.4 Å from the plane", "such_places_per_nm2": 3.21, "r²SCAN": {"nearest_site_of_the_clean_cell_A": 2.03, "guest_to_neighbours_A": {"Ru": [2.08, 2.13, 2.17, 2.25, 2.32, 2.34, 2.56]}, "guest_Voronoi_volume_A3": 10.6, "largest_move_of_the_host_A": 0.11, "guest_Bader_charge_e": -0.1, "segregation_energy_eV": -2.21}}, {"form": "interstitial, 0.5 Å from the plane", "such_places_per_nm2": 3.21, "r²SCAN": {"nearest_site_of_the_clean_cell_A": 2.01, "guest_to_neighbours_A": {"Ru": [2.08, 2.1, 2.14, 2.16, 2.21, 2.39]}, "guest_Voronoi_volume_A3": 10.5, "largest_move_of_the_host_A": 0.13, "guest_Bader_charge_e": -0.09, "segregation_energy_eV": -2.08}}, {"form": "interstitial, 0.8 Å from the plane", "such_places_per_nm2": 3.21, "r²SCAN": {"nearest_site_of_the_clean_cell_A": 1.86, "guest_to_neighbours_A": {"Ru": [2.05, 2.05, 2.1, 2.1, 2.18, 2.19, 2.52]}, "guest_Voronoi_volume_A3": 9.2, "largest_move_of_the_host_A": 0.19, "guest_Bader_charge_e": -0.11, "segregation_energy_eV": -1.08}}, {"form": "interstitial, 0.2 Å from the plane", "such_places_per_nm2": 3.21, "r²SCAN": {"nearest_site_of_the_clean_cell_A": 1.79, "guest_to_neighbours_A": {"Ru": [2.03, 2.05, 2.07, 2.12, 2.24, 2.35, 2.37]}, "guest_Voronoi_volume_A3": 9.4, "largest_move_of_the_host_A": 0.26, "guest_Bader_charge_e": -0.1, "segregation_energy_eV": -1.04}}, {"form": "in place of Ru, 1.3 Å from the plane", "such_places_per_nm2": 3.21, "r²SCAN": {"site_without_the_guest": {"neighbours": "10 Ru at a mean 2.61 Å", "Voronoi_volume_A3": 13.8}, "guest_off_that_site_A": 0.46, "guest_to_neighbours_A": {"Ru": [2.14, 2.21, 2.29, 2.4, 2.45, 2.46, 2.62]}, "guest_Voronoi_volume_A3": 11.8, "largest_move_of_the_host_A": 0.5, "guest_Bader_charge_e": -0.17, "segregation_energy_eV": -0.96}}], "lowest_form": {"segregation_energy_eV": {"r²SCAN": -2.27, "PBEsol": -2.46, "RPBE": -2.09}, "agreement": "The methods agree on the sign. In r²SCAN, PBEsol and RPBE the boundary binds the guest. They span 0.37 eV, or 15% of the largest."}, "cohesion": {"method": "The cell is parted at the weakest cut that was found for the clean boundary (others may be as weak) by 13 Å of vacuum, with a dipole correction, and relaxed. The change in the work of separation is the guest's energy on the faces less that in its lowest form at the boundary (Rice and Wang's measure), so a positive one strengthens it and a negative one embrittles it. This is ideal brittle parting, with no plasticity, and it matters only as far as the guest gathers there. r²SCAN relaxed 3 of the potential's forms on the faces.", "lab_check": "This sort passed its lab check, of the sign of a guest's effect on cohesion in metals. Most of those measurements are loose, and the size of the change is unchecked.", "doubts": ["Some of these results are doubtful; see the notes after them."], "with_the_guest_in_its_lowest_form_on_or_just_under_either_face": {"form": "added, in the outermost plane of a face", "r²SCAN": {"guest_to_neighbours_A": {"Ru": [2.05, 2.09, 2.12, 2.13]}, "largest_move_of_the_host_A": 0.13, "guest_Bader_charge_e": -0.12, "change_in_work_function_eV": 0.09, "segregation_energy_eV": -1.82}, "change_in_work_of_separation_eV_per_guest": {"r²SCAN": 0.45, "PBEsol": 0.61, "RPBE": 0.44}, "at_this_coverage": {"r²SCAN": {"J_m2": 0.08, "percent_of_the_clean_work": 1.5}}, "agreement": "The methods agree on the sign. In r²SCAN, PBEsol and RPBE it raises the work of separation of the boundary. They span 0.17 eV, or 28% of the largest.", "on_another_form": "In RPBE the change is that of another of r²SCAN's forms there, which lies lower in that method."}, "with_the_guest_left_where_that_cut_finds_it": {"form": "added, 0.4 Å beyond the outermost plane of a face", "r²SCAN": {"guest_to_neighbours_A": {"Ru": [2.02, 2.02, 2.16, 2.21]}, "largest_move_of_the_host_A": 0.14, "guest_Bader_charge_e": -0.08, "change_in_work_function_eV": 0.18, "segregation_energy_eV": -1.8}, "change_in_work_of_separation_eV_per_guest": {"r²SCAN": 0.47, "PBEsol": 0.58, "RPBE": 0.44}, "at_this_coverage": {"r²SCAN": {"J_m2": 0.08, "percent_of_the_clean_work": 1.6}}, "agreement": "The methods agree on the sign. In r²SCAN, PBEsol and RPBE it raises the work of this parting, which isn't the easiest. They span 0.14 eV, or 24% of the largest."}, "notes_on_the_results": {"doubts": ["In r²SCAN, on the faces, the cell without the guest is magnetic, which may be an artefact."]}}, "structure": {"about": "The lowest form at the boundary, relaxed in r²SCAN, in Å, from the guest outwards. The boundary is normal to z.", "cell": [[8.669, 6.17, 0.0], [-6.474, 6.17, 0.0], [0.0, 0.0, 24.867]], "atoms": "B 0.00 0.00 0.00; Ru -1.08 -0.14 1.81; Ru 0.84 -1.81 0.83; Ru -0.75 -0.48 -1.98; Ru 0.77 1.68 -1.21; Ru 1.80 -0.68 -1.25; Ru -1.82 1.36 -0.43; Ru 0.32 2.03 1.12; Ru -1.56 -2.31 -0.08; Ru 1.44 0.14 2.59; Ru 0.32 -2.87 -2.01; Ru 3.23 1.34 -0.42; Ru -3.25 -0.70 -1.24; Ru -2.16 2.28 1.86; Ru -0.01 -1.96 3.44; Ru 0.00 1.52 -3.68; Ru -1.11 3.33 -2.03; Ru 1.09 -0.90 -3.81; Ru -0.36 1.80 3.65; Ru -2.51 1.22 -3.00; Ru 2.90 2.27 1.85; Ru 2.55 1.23 -3.00; Ru 3.45 -2.28 -0.05; Ru -2.53 -2.23 2.69; Ru 2.53 -2.25 2.72; Ru -2.20 -2.56 -2.75; Ru 3.98 -0.14 1.76; Ru 2.05 3.85 -0.05; Ru -0.69 -3.89 1.85; Ru -3.63 0.14 2.60; Ru -0.63 4.46 0.73; Ru -4.24 -1.71 0.74; Ru 2.84 -2.57 -2.76; Ru 4.31 -0.47 -1.93; Ru -4.30 1.65 -1.19; Ru 1.42 3.62 -2.78; Ru -1.44 -0.60 -4.56; Ru -1.79 -0.30 4.47; Ru -0.43 -4.84 -0.41; Ru 1.09 3.95 2.69; Ru -4.67 1.92 1.09; Ru 0.74 -0.01 5.17; Ru 2.17 2.10 4.33; Ru 3.26 -0.30 4.43; Ru 3.93 3.32 -2.02; Ru -0.37 -3.00 -4.65; Ru -3.96 -0.90 -3.81; Ru -2.87 2.10 4.34; Ru -1.43 4.21 3.44; Ru 0.38 5.47 -1.25; Ru 1.07 -4.36 3.66; Ru 3.62 -0.61 -4.52; Ru 5.39 2.01 1.09; Ru -1.08 -4.95 -3.00; Ru -1.80 3.17 -4.65; Ru 1.81 1.03 -5.54; Ru -5.78 -0.46 -1.91; Ru -1.45 -4.06 4.32; Ru 1.80 -2.41 5.32; Ru 5.79 1.65 -1.19; Ru 4.69 1.81 3.65; Ru -6.12 -0.15 1.77; Ru 2.15 -2.71 -5.40; Ru -5.06 -1.97 3.44; Ru -5.05 1.52 -3.68; Ru 5.05 1.52 -3.68; Ru -0.72 -2.12 6.04; Ru -0.72 1.35 -6.26; Ru 0.73 3.46 -5.40; Ru -1.07 1.64 6.20; Ru 3.25 3.17 -4.66; Ru -3.24 1.04 -5.55; Ru 0.38 3.77 5.31; Ru 0.36 -1.07 -6.43; Ru -3.24 -2.41 5.31; Ru -2.90 -2.72 -5.40; Ru -4.31 -0.01 5.18; Ru 6.46 0.15 2.57; Ru 6.13 -0.89 -3.80; Ru 1.45 1.95 6.91; Ru -2.17 -0.78 -7.14; Ru 2.53 -0.47 7.05; Ru -2.52 -0.47 7.06; Ru 3.98 1.64 6.19; Ru 0.35 -4.53 6.19; Ru 4.33 -2.11 6.03; Ru 4.33 1.35 -6.26; Ru 2.88 -0.78 -7.14; Ru 5.79 -0.01 5.17; Ru -1.81 -5.13 -5.54; Ru 0.00 -0.18 7.81; Ru 2.90 4.06 6.03; Ru -6.47 -0.61 -4.52; Ru 0.70 -4.82 -6.26; Ru -1.10 -3.18 -7.28; Ru -4.69 -1.07 -6.42; Ru -3.60 1.95 6.91; Ru -6.84 -0.30 4.43; Ru 1.09 0.87 -8.12; Ru 2.52 2.99 -7.29; Ru -2.53 2.99 -7.29; Ru -2.18 -4.22 6.90; Ru 1.06 -2.57 7.93; Ru 5.40 -1.08 -6.42; Ru 1.42 -2.89 -8.02; Ru 0.00 3.28 -8.02; Ru -0.37 3.60 7.93; Ru -1.43 1.17 -8.80; Ru 1.45 5.39 -7.14; Ru -1.46 -2.28 8.65; Ru -1.80 1.47 8.77; Ru -3.96 0.87 -8.12; Ru -0.35 -1.23 -9.02; Ru 1.10 5.70 7.05; Ru -3.99 -2.57 7.93; Ru -3.62 -2.89 -8.02; Ru 5.05 -0.18 7.80; Ru -5.05 -0.18 7.81; Ru 3.25 1.48 8.77; Ru 3.62 1.17 -8.80; Ru 3.59 -2.28 8.65; Ru 0.70 1.77 9.45; Ru 2.16 3.89 8.65; Ru 1.83 -0.61 9.70; Ru -0.37 -4.70 8.77; Ru 2.17 -0.97 -9.76; Ru -0.01 -5.00 -8.80; Ru 6.14 0.87 -8.12; Ru -2.88 -0.97 -9.77; Ru -3.22 -0.61 9.70; Ru 4.70 -1.23 -9.02; Ru 1.85 2.82 -9.88; Ru -0.68 -0.32 10.43; Ru -4.35 1.77 9.45; Ru -1.78 -3.35 -9.87; Ru -5.40 -1.23 -9.02; Ru 0.37 0.71 -10.58; Ru -3.20 2.82 -9.88; Ru -2.92 -4.40 9.45; Ru 0.35 -2.71 10.53; Ru 0.75 5.20 -9.76; Ru 0.71 -3.05 -10.68; Ru -1.07 3.46 10.53; Ru -0.72 3.12 -10.68; Ru 0.41 5.56 9.70; Ru 4.36 -0.32 10.43; Ru -2.10 0.97 -11.36; Ru -4.68 0.71 -10.58; Ru 2.50 1.36 11.25; Ru -2.55 1.36 11.25; Ru -2.19 -2.48 11.19; Ru 2.94 0.97 -11.36; Ru 2.86 -2.48 11.19; Ru -4.69 -2.71 10.53; Ru -1.17 -1.49 -11.70; Ru 1.43 3.69 11.19; Ru -5.73 -0.32 10.43; Ru 5.41 0.71 -10.58; Ru -4.34 -3.05 -10.68; Ru 0.05 1.66 12.02; Ru -1.12 -4.81 11.25; Ru 3.87 -1.49 -11.70; Ru 1.18 -0.87 12.38; Ru -0.68 -5.20 -11.36; Ru 2.45 4.68 -11.70; Ru -3.86 -0.87 12.38; Ru -5.00 1.66 12.02; Ru 5.10 1.66 12.02; Ru 6.23 -0.87 12.38"}, "run_times": ["relaxations with the learned potential PET-MAD, which propose the guest's sites, 4 runs (96 to 168 atoms): 93 to 353 s each on 16 vCPUs (AMD EPYC, Intel Xeon).", "r²SCAN relaxation, 3 runs (96 to 97 atoms): 79 to 144 s each on 8 vCPUs (AMD EPYC).", "r²SCAN single point, with a search for lower electronic states, in the DFT code, 3 runs (96 to 97 atoms): 659 to 976 s each on 8 vCPUs (AMD EPYC).", "PBEsol stresses of the perfect crystal, for its lattice, in the DFT code (2 atoms): 13 s on 16 vCPUs (AMD EPYC).", "PBEsol single point, with a search for lower electronic states, in the DFT code, 2 runs (96 to 97 atoms): 295 to 452 s each on 8 vCPUs (AMD EPYC).", "RPBE stresses of the perfect crystal, for its lattice, in the DFT code (2 atoms): 13 s on 16 vCPUs (AMD EPYC).", "RPBE single point, with a search for lower electronic states, in the DFT code, 2 runs (96 to 97 atoms): 255 to 383 s each on 8 vCPUs (AMD EPYC).", "r²SCAN relaxation, 9 runs (168 to 169 atoms): 267 to 1,610 s each on 16 vCPUs (AMD EPYC, AMD EPYC 9755, Intel Xeon).", "r²SCAN single point, with a search for lower electronic states, in the DFT code, 7 runs (168 to 169 atoms): 1,344 to 4,075 s each on 16 vCPUs (AMD EPYC, Intel Xeon).", "PBEsol single point, with a search for lower electronic states, in the DFT code, 2 runs (168 to 169 atoms): 582 to 880 s each on 16 vCPUs (AMD EPYC).", "RPBE single point, with a search for lower electronic states, in the DFT code, 2 runs (168 to 169 atoms): 891 to 1,129 s each on 16 vCPUs (AMD EPYC, Intel Xeon).", "r²SCAN relaxation, 2 runs (168 atoms): 35 to 38 s each on one H200.", "r²SCAN relaxation, in which at least one calculation stopped for want of memory, 5 runs: 343 to 1,924 s each on 16 vCPUs (AMD EPYC, Intel Xeon).", "r²SCAN relaxation, 3 runs (168 to 169 atoms): 1,671 to 3,970 s each on 32 vCPUs (AMD EPYC 9755, Intel Xeon).", "r²SCAN relaxation, 4 runs (167 to 169 atoms): 39 to 84 s each on one H100.", "r²SCAN single point, with a search for lower electronic states, in the DFT code, 2 runs (168 atoms): 192 to 239 s each on one H200.", "r²SCAN single point, with a search for lower electronic states, in the DFT code, 4 runs (169 atoms): 173 to 297 s each on one H100.", "PBEsol single point, with a search for lower electronic states, in the DFT code, 2 runs (169 atoms): 48 to 49 s each on one H100.", "PBEsol single point, with a search for lower electronic states, in the DFT code (168 atoms): 38 s on one H200.", "RPBE single point, with a search for lower electronic states, in the DFT code, 2 runs (169 atoms): 52 to 72 s each on one H100.", "RPBE single point, with a search for lower electronic states, in the DFT code (168 atoms): 48 s on one H200."]}